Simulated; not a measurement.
{"formula": "Fr2CuF8", "space_group": "I4/mmm", "property": "Bader charges", "method": {"name": "r²SCAN, with Bader's analysis of the density", "program": "our DFT code", "known_error": "In our tests on over 100 crystals, our DFT code's and VASP's mean charges of an element differed by 0.01 e in the median, and by about 0.3 e at most, in perchlorates, where our DFT code's match a calculation with all the electrons."}, "notes": ["Sites are numbered by element in the order of the structure's list, and are given only where an element's atoms differ by 0.05 e or more.", "A Bader charge is not an oxidation state: in a salt it's usually smaller, and in an alloy it also counts how the atoms share the space.", "Our own script averages the atoms' charges, and gives any maximum of the density on a bond between two like atoms of a non-metal or metalloid to those atoms.", "The values leave out spin–orbit coupling.", "The remaining notes are on the crystal's structure and ground state.", "Nearly all the compounds of Fr from which the hull is built are copies of like elements' compounds, so a missing competing phase is likelier than usual.", "r²SCAN can choose the wrong magnetic order, or give one to a crystal that really has none."], "caution": "The crystal's structure or ground state is in some doubt; see the notes after the results.", "values": {"mean_charges_e": {"Fr": 0.96, "Cu": 1.82, "F": -0.47}, "charges_of_unlike_sites_e": {"F1": -0.66, "F2": -0.04, "F3": -0.58}, "mean_basin_volumes_Å3": {"Fr": 39.5, "Cu": 6.3, "F": 14.3}}, "structure": {"cell": {"a": 6.386, "c": 9.804}, "sites": [["Fr", "4d", 0, 0.5, 0.25], ["Cu", "2a", 0, 0, 0], ["F", "4e", 0, 0, 0.1952], ["F", "4e", 0, 0, 0.4269], ["F", "8h", 0.1968, 0.1968, 0]], "relaxed_in": "r²SCAN", "starting_structure": "a guess, made by putting other elements into another crystal's structure, with its cell estimated from like compounds, by learned potentials and a fit to DFT's volumes"}, "ground_state": {"method": "r²SCAN", "program": "our DFT code", "energy_above_hull_meV_per_atom": 0, "magnetic_order": "ferromagnetic", "kind_of_order_is_decided_in_this_method": false}, "notes_on_the_results": {"notes": ["The remaining notes are on the crystal's structure and ground state.", "The crystal's relaxation began in space group C2/m with 11 atoms in the primitive cell, and ended within 0.03 Å of the higher symmetry of space group I4/mmm.", "The magnetic order is undecided, since the lowest states are too close to rank with confidence.", "Without a U, the gap in r²SCAN of a compound with moments on an open d shell can be several times too narrow."]}, "run_times": {"this_property": ["Our DFT code, r²SCAN single point with Bader charges (22 atoms, 96 k-points, spin-polarised): 85 s on 16 vCPUs (Intel Xeon)."]}}